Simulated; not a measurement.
{"property": "nucleation of a metal on a surface: a small cluster, flat against heaped", "metal": "Co", "atoms": 4, "substrate": "α-cristobalite SiO₂(101) with 4.9 Si–CH₃ per nm²", "series": ["Co clusters on α-cristobalite SiO₂(101) with 4.9 Si–CH₃ per nm², by the number of atoms", "Clusters of 4 atoms on α-cristobalite SiO₂(101) with 4.9 Si–CH₃ per nm², by the metal", "Clusters of 4 Co atoms, by the substrate"], "slab": "The slab was cut from the bulk crystal, with two sheets of tetrahedra. Its lowest layers are held at the bulk's places, and their cut bonds are capped with H. Its top was annealed with the learned potential PET-MAD-S 1.6, and r²SCAN+rVV10 then chose among several forms. Its cell has 128 atoms.", "method": "Plane-wave PAW DFT, with a dipole correction, a 2×2 k-mesh and 0.03 eV of Gaussian smearing, from which the energies are extrapolated to none. r²SCAN+rVV10 (cutoff 570 eV) chose the structures. PBEsol (510 eV) and rev-vdW-DF2 (510 eV) relaxed those again wherever they give a value, with no wider search. All are on r²SCAN+rVV10's lattice. HSE06+D3(BJ) (510 eV) gives single points on r²SCAN+rVV10's structures. In the DFT code each final energy had a search for lower electronic states with collinear spins, which doesn't try every magnetic order. There is no spin–orbit, zero-point or thermal term, and no vibrations were calculated. The free atom is in each method's lowest state, which needn't be the real atom's.", "search": "The learned potentials PET-MAD-S v1.6.0 and PET-OMat-S v1.0.0 (with D3) and a third one relaxed 598 random, grown and altered starts, some of them as deep as the lone adatom, and any that split or came within 4.3 Å of its periodic image was dropped. r²SCAN+rVV10 at 450 eV on a 1×1 k-mesh shifted off Γ began to relax 26 of their low structures, and went on with 12, of which 4 had the full settings. A potential also chose some of the relaxations' steps, but every structure here ends on DFT's own forces (at most 0.06 eV/Å, or 0.08 in the other relaxed methods).", "definitions": "A cluster is heaped if an atom sits on top of others, or stands over 1.2 Å above one and clearly further from the slab, so an upright one counts. Any other is called flat, and can be tilted, puckered or even three-dimensional. Either may be a saddle. One under which a bond of the slab has parted counts apart, as reacted. Reactions, alloying and defects weren't searched for. But for their difference, the energies are of the lower of flat and heaped, and a positive binding is a gain.", "known_errors": "This method missed our own marks against measurements. In r²SCAN+rVV10, dimers' binding on metals had a median error of 47% (0.09 eV; always guessing the measured median gives 34%), too strong in 6 of 14, with the right sign in 10 of 11 changes over 0.1 eV. Lone atoms' binding, nearly all on metals, had a median error of 26% (0.53 eV; always guessing the measured median gives 15%), too strong in 21 of 26, with the right sign in 48 of 62 changes over 0.1 eV. Whether the flat cluster of six is the lower gave the observed wetting in 50 of 59 pairs, and wrongly said 'wets' in 9 and 'does not wet' in 0, while guessing that metals alone are wetted gets 50. No nitride, silica or passivated face was among these. A search of twice the effort from another seed, on 25 random pairs of this sort, ended over 0.1 eV lower for 8 of 129 structures and as much higher for 1 (by at most 1.2 eV, or 11% of that one's binding against free atoms). It found 6 forms that the first hadn't, and missed 3. With a denser mesh (and a metal one layer thicker) or a wider sheet, the binding per atom of 12 clusters of four against free atoms moved by at most 0.09 eV (2%). Heaped less flat moved by at most 0.11 eV (10% of its mean size), but for one case whose new search missed the lowest heap, by 2.0 eV.", "doubts": ["Some of these results are doubtful; see the notes after them."], "energies_eV": {"binding per atom, against lone adatoms": {"r²SCAN+rVV10": 1.53, "PBEsol": 2.4, "rev-vdW-DF2": 2.05, "HSE06+D3(BJ)": 1.03}, "binding of the last atom, against a lone adatom": {"r²SCAN+rVV10": 2.4, "PBEsol": 3.45, "rev-vdW-DF2": 3.21}, "energy per atom over the bulk metal": {"r²SCAN+rVV10": 2.81, "PBEsol": 2.97, "rev-vdW-DF2": 2.78}, "binding per atom, against free atoms": {"r²SCAN+rVV10": 2.08, "PBEsol": 2.85, "rev-vdW-DF2": 2.39, "HSE06+D3(BJ)": 1.29}, "binding against two clusters, of 2 and 2 atoms": {"r²SCAN+rVV10": 2.4, "PBEsol": 3.49, "rev-vdW-DF2": 2.77, "HSE06+D3(BJ)": 1.06}}, "agreement_on_the_sign": {"binding per atom, against lone adatoms": "all 4 methods agree"}, "forms_not_found": {"flat": "Of the flat structures that r²SCAN+rVV10 followed, 10 became heaped."}, "reacted_over_the_lowest_intact_in_r²SCAN+rVV10_eV": -0.51, "structures_in_r²SCAN+rVV10": {"surface_cell_ang": [[12.86, 0.0], [-2.05, 12.69]], "heaped": {"shape": "three-dimensional", "raised_atoms": 2, "distances_between_neighbours_ang": [2.19, 2.19, 2.2, 2.2, 2.4, 2.72], "each_atom's_nearest_in_the_slab_ang": ["H 2.90, H 3.11", "H 1.97, O 2.09", "H 1.84, H 1.86, C 2.17", "H 2.90, H 3.01"], "heights_over_the_clean_slab's_highest_atom_but_H_ang": [2.04, 0.32, 1.04, 1.66], "largest_move_of_a_slab_atom_but_H_ang": 0.23, "bader_charge_e": 0.1, "atoms'_Hirshfeld_moments_muB": [2.2, 1.7, 1.7, 2.3], "moment_of_the_cell_muB": 8.0, "highest_filled_and_lowest_empty_level_on_the_mesh_from_the_vacuum_eV": [-3.5, -2.32], "binding_within_the_cluster_lifted_off_and_frozen_eV": 7.14, "binding_of_that_frozen_cluster_to_the_slab_eV": 1.17, "distance_to_its_periodic_image_ang": 10.4, "atoms_from_its_middle_ang": ["Co -0.79 1.00 0.78", "Co -0.90 -0.35 -0.95", "Co 1.14 0.68 -0.23", "Co 0.55 -1.33 0.40"], "nearest_slab_atoms_ang": ["H 2.61 0.04 -1.12", "H 1.67 1.55 -1.78", "H -2.67 -1.11 -0.52", "O -1.38 -0.29 -2.98", "C 2.60 0.92 -1.82", "C -2.85 -1.90 -1.30", "H -2.15 -2.71 -1.13", "H 3.45 1.57 -1.62", "H -1.40 3.17 -1.06", "Si -2.72 -1.26 -3.02", "H 0.64 -4.17 -0.58", "Si -0.41 0.52 -4.03", "H 1.67 3.78 -1.14"]}, "reacted": {"shape": "three-dimensional", "distances_between_neighbours_ang": [2.23, 2.3, 2.31, 2.34, 2.41, 2.44], "each_atom's_nearest_in_the_slab_ang": ["H 1.72, H 1.73, O 2.13, C 2.28", "H 1.68, H 1.80, C 2.28", "O 2.23, O 2.26, O 2.37", "H 1.80, C 1.98"], "heights_over_the_clean_slab's_highest_atom_but_H_ang": [0.14, 0.79, -1.13, 0.79], "slab_bonds_parted": {"C–H": 1}, "largest_move_of_a_slab_atom_but_H_ang": 0.31, "bader_charge_e": 1.13, "atoms'_Hirshfeld_moments_muB": [1.4, 1.4, 1.7, 1.7], "moment_of_the_cell_muB": 6.0, "highest_filled_and_lowest_empty_level_on_the_mesh_from_the_vacuum_eV": [-2.88, -2.02], "distance_to_its_periodic_image_ang": 10.7, "atoms_from_its_middle_ang": ["Co -1.33 0.61 -0.01", "Co 0.89 0.94 0.64", "Co 0.41 -0.24 -1.28", "Co 0.03 -1.31 0.65"], "nearest_slab_atoms_ang": ["H -0.43 0.25 1.41", "H -2.66 -0.21 0.72", "H 2.51 1.51 0.11", "C 0.35 -3.16 -0.01", "H 1.22 2.79 -0.27", "O -1.96 1.48 -1.85", "O 0.56 1.38 -2.80", "O -0.55 -1.91 -2.46", "C 2.20 2.37 -0.56", "C -3.51 -0.06 -0.04", "O 1.97 -1.90 -1.92", "H 1.25 -3.55 0.48", "H -0.49 -3.81 0.23", "Si -3.19 0.38 -1.81", "Si 0.63 -2.86 -1.76", "Si 2.11 1.76 -2.32", "H -4.21 0.65 0.41", "O 3.02 0.43 -2.55", "H -3.97 -1.05 0.00", "Si 2.89 -1.13 -2.98", "Si -0.89 2.14 -2.89", "H 2.96 3.14 -0.38"]}}, "states_in_HSE06+D3(BJ)": {"heaped": {"moment_of_the_cell_muB": 8.0, "highest_filled_and_lowest_empty_level_on_the_mesh_from_the_vacuum_eV": [-3.6, -2.0]}, "clean slab": {"band_edges_from_the_vacuum_on_a_2x2_mesh_through_Gamma_eV": [-8.12, -0.72]}}, "lone_adatom": {"binding_against_the_free_atom_eV": {"r²SCAN+rVV10": 0.54, "PBEsol": 0.46, "rev-vdW-DF2": 0.34, "HSE06+D3(BJ)": 0.26}, "in_r²SCAN+rVV10": {"each_atom's_nearest_in_the_slab_ang": ["O 2.12"], "heights_over_the_clean_slab's_highest_atom_but_H_ang": [0.3], "largest_move_of_a_slab_atom_but_H_ang": 0.15, "bader_charge_e": 0.06, "atoms'_Hirshfeld_moments_muB": [2.8], "moment_of_the_cell_muB": 3.0, "highest_filled_and_lowest_empty_level_on_the_mesh_from_the_vacuum_eV": [-3.77, -2.11]}}, "free_atom's_unpaired_electrons": {"r²SCAN+rVV10": 3.0, "PBEsol": 3.0, "rev-vdW-DF2": 3.0, "HSE06+D3(BJ)": 3.0}, "bulk_metal_cohesive_energy_eV": {"r²SCAN+rVV10": 4.89, "PBEsol": 5.82, "rev-vdW-DF2": 5.17}, "fcc_Co_over_the_hcp_that_is_the_reference_eV": {"r²SCAN+rVV10": -0.04, "PBEsol": 0.02, "rev-vdW-DF2": 0.02}, "clean_slab_in_r²SCAN+rVV10": {"band_edges_from_the_vacuum_on_a_2x2_mesh_through_Gamma_eV": [-7.33, -0.64]}, "other_runs": "Those of the lone adatom, the clean slab and the other references are in this pair's record of two atoms, and each smaller cluster's in its own.", "notes_on_the_results": {"doubts": ["An atom of the flat cluster of 3 lies 0.6 Å below the slab's highest atom but H, and so in the surface or a hollow of it.", "With 1, 2, 3 and 4 Co a reacted structure lies lower in r²SCAN+rVV10, so the intact ones that the energies use are only metastable.", "The program questioned the state or energy of the lone adatom in HSE06+D3(BJ) (dispersion_reference_change)."]}, "run_times": ["relaxations with a learned potential, and not DFT, 4 runs (132 atoms): 1 to 12 s each on one shared H100.", "search for a cluster's structures on the learned potential PET-MAD-S v1.6.0 (132 atoms): 1,039 s on 8 vCPUs (Intel Xeon).", "search for a cluster's structures on the learned potential PET-OMat-S v1.0.0 (132 atoms): 762 s on 8 vCPUs (Intel Xeon).", "r²SCAN+rVV10 points of a first look at a cluster, in the DFT code, 7 runs (132 atoms): 430 to 1,362 s each on 8 vCPUs (AMD EPYC 9755, Intel Xeon).", "r²SCAN+rVV10 points of a first look at a cluster (first steps chosen on PET-MAD-S v1.6.0, corrected to them), in the DFT code, 9 runs (132 atoms): 177 to 733 s each on 8 vCPUs (AMD EPYC, AMD EPYC 9755, Intel Xeon).", "r²SCAN+rVV10 points of a first look at a cluster (first steps chosen on PET-OMat-S v1.0.0, corrected to them), in the DFT code, 10 runs (132 atoms): 379 to 628 s each on 8 vCPUs (AMD EPYC, AMD EPYC 9755, Intel Xeon).", "r²SCAN+rVV10 points that relax a cluster, in the DFT code, 5 runs (132 atoms): 751 to 1,394 s each on 8 vCPUs (AMD EPYC 9755, Intel Xeon).", "r²SCAN+rVV10 points that relax a cluster (first steps chosen on PET-OMat-S v1.0.0, corrected to them), in the DFT code, 2 runs (132 atoms): 2,235 to 2,414 s each on 8 vCPUs (Intel Xeon).", "r²SCAN+rVV10 points that relax a cluster (first steps chosen on PET-MAD-S v1.6.0, corrected to them), in the DFT code, 5 runs (132 atoms): 1,092 to 3,228 s each on 8 vCPUs (AMD EPYC 9755, Intel Xeon).", "r²SCAN+rVV10 points that relax a cluster, with the search for lower states, in the DFT code, 4 runs (132 atoms): 1,166 to 6,913 s each on 16 vCPUs (Intel Xeon, Intel Xeon 6975P-C).", "r²SCAN+rVV10 points that relax a cluster, with the search for lower states (first steps chosen on PET-MAD-S v1.6.0, corrected to them), in the DFT code (132 atoms): 1,606 s on 16 vCPUs (Intel Xeon).", "search for a cluster's structures at the lone adatom's depth, on the learned potential PET-MAD-S v1.6.0 (132 atoms): 345 s on 16 vCPUs (AMD EPYC).", "search for a cluster's structures at the lone adatom's depth, on the learned potential PET-OMat-S v1.0.0 (132 atoms): 161 s on 16 vCPUs (Intel Xeon).", "PBEsol points that relax a cluster, with the search for lower states, in the DFT code (132 atoms): 479 s on 16 vCPUs (AMD EPYC).", "rev-vdW-DF2 points that relax a cluster, with the search for lower states, in the DFT code (132 atoms): 991 s on 16 vCPUs (Intel Xeon).", "HSE06+D3(BJ) single point of a cluster on its slab, with the search for lower states, in the DFT code (132 atoms): 258 s on one H100.", "r²SCAN+rVV10 single points of a cluster lifted off its slab, with the search for lower states, in the DFT code (4 atoms): 466 s on 8 vCPUs (AMD EPYC)."]}